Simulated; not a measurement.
{"material": "Pnma Cr₃C(010) on P-4m2 AlGaAs₂(100) [zincblende (110)]", "family": "metals on semiconductors and insulators", "design": {"substrate": "AlGaAs2", "film": "Cr3C", "fit": 1}, "method": "One abrupt interface between two stoichiometric slabs in vacuum, at 0 K, with the film strained to the substrate. Indices are on the axes of each space group's standard setting. Each crystal was relaxed beforehand in r²SCAN+rVV10 in VASP. The learned potential PET-MAD ranked its faces and endings, and with D3 chose the arrangement, and but for magnetic metals and some other magnets set the film's thinning and inner displacements and each slab's far face, which DFT holds as they are. r²SCAN+rVV10 in our DFT code (PAW, 480 eV, dipole correction) relaxed up to 6 Å on each side of the interface, and the same atoms of each slab alone, for up to three pairs of endings. The values are those of the pair with the highest work of separation less the cost of its two cuts, which is the potential's less what the bare slabs gain in DFT. Band edges are those of the unstrained bulk crystals in HSE06, plus any spin–orbit shift from r²SCAN in VASP, lined up by the atoms' potentials in each slab's middle, and followed to the interface along any field there.", "check_against_measurements": {"summary": "The barriers were compared with published measurements on 249 pairs, whatever face was measured and with a pair's two barriers related by its measured gap, and were 0.45 eV off for electrons and 0.53 for holes (root mean square), with the largest misses on wide gaps. Their differences between two substrates under one metal beat predicting none, though for electrons only narrowly without the gaps of over 5 eV, but those between two metals on one substrate didn't: they were 0.44 eV off against 0.38, though 70% of those measured at 0.2 eV or more had the right sign. The works were compared with those of 62 pairs, mostly from liquid drops on ceramics or glass and then raised by 28% (the median by which the solid metals' calculated surface energies exceed their liquids' measured surface tensions), and were 0.76 J/m² too high on average, most of all on nitrides, SiC and diamond, and their differences were worse than predicting none (1.04 against 0.54 J/m²). The dipole is unchecked. Where two metals' barriers were calculated to differ by 0.65 eV or more, the measured difference was typically a third of that, so a ranking of metals is the calculation's, and may not hold in real contacts. The 25 electron barriers that were calculated at 0.6 eV or less, with 1.5 eV or more for holes, were 0.5 eV too low on average. About a fifth of the library was added after this comparison: most of its magnets, ordered alloys and semimetals, every crystal of over 24 atoms, and those with Pr, Nd or a noble gas. Eleven electron barriers with those metals, seven of them Cr's, were then 0.77 eV off, or 0.43 without Cr on BN, which was 2.2 eV too low. Three more were stopped unfinished.", "properties": {"electron barrier": {"bar": "missed, with an error in a change of substrate of 0.63 eV, against a bar of 0.40 and 1.31 for predicting no change", "least_change_taken_as_resolved": "0.65 eV"}, "hole barrier": {"bar": "missed, with an error in a change of substrate of 0.80 eV, against a bar of 0.40 and 1.71 for predicting no change", "least_change_taken_as_resolved": "0.8 eV"}}, "failed": {"a barrier's change between two metals on one substrate": "an error of 0.44 eV, against a bar of 0.40 and 0.38 for predicting no change", "work of separation": "an error in a change of 1.04 J/m², against a bar of 0.45 and 0.54 for predicting no change"}}, "known_limit": "Against measurements of liquid metals on crystals with a gap, this method's works of separation did worse than predicting no change. They are those of ideal, clean faces, and can be many times the measured ones, above all on diamond, SiC and nitrides.", "warnings": ["Under this face, AlGaAs₂'s ordered cell has planes with unlike shares of Ga and Al, where a random alloy's are alike. So its bare levels and the values belong to this ordering and ending, and needn't be the alloy's.", "AlGaAs₂ is a small ordered cell, which stands for a crystal whose mixed atoms are usually disordered. Its gap and band edges may differ from a random one's by a few tenths of an eV.", "Nothing tests how far the two crystals would react in time, or whether this interface could be grown. Other faces, endings or oxygen contents can give very different values."], "caution": "Some of these results are doubtful; see the notes after them.", "substrate": {"formula": "AlGaAs2", "space_group": "P-4m2", "lattice_lengths_A": [3.996, 3.996, 5.672], "face": "(100)", "cells_in_the_ending": 1, "outer_planes_before_relaxing": "GaAs, AlAs at 2.0 Å", "on_the_relaxed_bare_face": "each element's outermost atom lies at a depth of 0.0 Å for As, 0.7 Å for Ga and 2.1 Å for Al", "hse06_gap_eV": 1.75, "r2scan_rvv10_gap_without_spin_orbit_coupling_eV": 1.46, "spin_orbit_coupling_included": true, "bare_ionisation_energy_eV": 5.51, "bare_electron_affinity_eV": 3.76}, "film": {"formula": "Cr3C", "space_group": "Pnma", "lattice_lengths_A": [5.187, 6.558, 4.47], "face": "(010)", "cells_in_the_ending": 1, "outer_planes_before_relaxing": "Cr₂, Cr₂ at 0.7 Å, Cr₂C₂ at 2.0 Å", "on_the_relaxed_bare_face": "each element's outermost atom lies at a depth of 0.0 Å for Cr and 1.9 Å for C", "note": "The lattice lengths are the unstrained crystal's, and the bare levels the strained film's.", "bare_work_function_eV": 4.77}, "fit": "4 cells of Cr₃C(010) on 4 of AlGaAs₂(100), with [101] along [011], in 90.7 Å² and 224 atoms; the film is strained by +1.5% and −3.6% in the plane and +1.5% along its normal", "values": {"electron_barrier_eV": 0.76, "hole_barrier_eV": 0.99, "work_of_separation_J_per_m2": 3.33, "shortest_distance_across_A": 2.27, "interface_dipole_eV": 0.25}, "standard_errors": {"work_of_separation_J_per_m2": 0.01, "electron_barrier_eV": 0.03, "hole_barrier_eV": 0.03, "interface_dipole_eV": 0.08, "shortest_distance_across_A": 0.01}, "definitions": {"electron_barrier_eV": "The substrate's conduction edge less the Fermi level.", "hole_barrier_eV": "The Fermi level less the substrate's valence edge.", "work_of_separation_J_per_m2": "The energy to part the interface into two relaxed slabs, with the film still strained.", "shortest_distance_across_A": "The shortest distance between an atom of the substrate and one of the film.", "interface_dipole_eV": "How far joining raises the film's levels against the substrate's, from where a common vacuum level puts them.", "standard_errors": "Rough allowances for tied endings, a field in a slab, charge in r²SCAN's bands or a semimetal's gap on the k-mesh. They aren't statistical, and leave out the method's own error."}, "search": ["the learned potential PET-MAD, with D3's dispersion, relaxed 96 placings of 6 pairs of endings, and has a work of separation of 3.13 J/m² for this one", "AlGaAs₂ ends, before relaxing and in one cell of its face, in GaAs, AlAs at 2.0 Å", "Cr₃C ends, before relaxing and in one cell of its face, in Cr₂, Cr₂ at 0.7 Å, Cr₂C₂ at 2.0 Å", "AlGaAs₂'s indices are on its ordered cell's axes, and its (100) is the (110) face of its parent zincblende"], "other_endings": ["in the same DFT with AlGaAs₂ ending in AlAs, GaAs at 2.0 Å, which ranks 0.02 J/m² behind: electron barrier 0.69 eV, hole barrier 1.06 eV, dipole +0.41 eV and work of separation 3.31 J/m², with a bare ionisation energy of 5.41 eV for AlGaAs₂ and Cr–As nearest across (its joined cell's furthest atom, of Al, moved 1.55 Å; less sure, for a rearranged joined cell)", "in the same DFT with AlGaAs₂ ending in AlAs, GaAs at 2.0 Å and Cr₃C ending in Cr₂, Cr₂C₂ at 1.3 Å, Cr₂ at 2.6 Å, which ranks 0.59 J/m² behind: electron barrier 0.93 eV, hole barrier 0.82 eV, dipole −0.32 eV and work of separation 2.99 J/m², with a bare ionisation energy of 5.41 eV for AlGaAs₂, a bare work function of 4.27 eV for Cr₃C and Cr–As nearest across (its joined cell's furthest atom, of Al, moved 1.68 Å; less sure, for a rearranged joined cell and the start of a reaction or of mixing)", "another pair of endings ties with the first, in this ranking or in the potential's alone, so its values could have come first"], "bonding": "shortest distance across 2.27 Å (Cr–As, the film's atom first); contacts within 1.17 times their covalent radii and 0.7 Å of both atoms' shortest: Cr–As 19.9 per nm² at 2.27–2.83 Å, Cr–Ga 19.9 per nm² at 2.41–3.04 Å", "structure": {"cell_A": [[3.996, 5.672, 0.0], [-11.988, 5.672, 0.0], [0.0, 0.0, 50.4]], "symbols": "Al As Ga As Al As Ga As Al As Ga As Al As Ga As Al As Ga As Al As Ga As Al As Ga As Al As Ga As Al As Ga As Al As Ga As Al As Ga As Al As Ga As Al As Ga As Al As Ga As Al As Ga As Al As Ga As Al As Ga As Al As Ga As Al As Ga As Al As Ga As Al As Ga As Al As Ga As Al As Ga As Al As Ga As Cr Cr C C Cr Cr Cr Cr Cr Cr C C Cr Cr Cr Cr Cr Cr C C Cr Cr Cr Cr Cr Cr C C Cr Cr Cr Cr Cr Cr C C Cr Cr Cr Cr Cr Cr C C Cr Cr Cr Cr Cr Cr C C Cr Cr Cr Cr Cr Cr C C Cr Cr Cr Cr Cr Cr C C Cr Cr Cr Cr Cr Cr C C Cr Cr Cr Cr Cr Cr C C Cr Cr Cr Cr Cr Cr C C Cr Cr Cr Cr Cr Cr C C Cr Cr Cr Cr Cr Cr C C Cr Cr Cr Cr Cr Cr C C Cr Cr Cr Cr Cr Cr C C Cr Cr Cr Cr", "substrate_atoms": 96, "positions_from_the_learned_potential_A": [[-6.0, 8.1, 8.02], [-8.0, 6.91, 7.36], [-7.99, 5.69, 9.51], [-6.0, 9.93, 9.6], [-6.0, 8.5, 11.6], [-7.99, 7.08, 11.57], [-7.99, 5.67, 13.58], [-5.99, 9.92, 13.58], [-5.99, 8.51, 15.58], [-7.99, 7.09, 15.58], [-7.99, 5.67, 17.58], [-5.99, 9.92, 17.58], [-5.99, 8.51, 19.58], [-7.99, 7.09, 19.58], [-7.99, 5.67, 21.58], [-5.99, 9.92, 21.58], [-5.99, 8.51, 23.57], [-7.99, 7.09, 23.57], [-7.98, 5.61, 25.55], [-6.02, 9.94, 25.61], [-5.98, 8.43, 27.52], [-7.94, 6.98, 27.59], [-8.05, 6.9, 30.11], [-5.77, 9.37, 29.83], [-2.01, 8.1, 8.02], [-4.0, 6.91, 7.36], [-4.0, 5.69, 9.51], [-6.0, 4.26, 9.6], [-2.0, 8.5, 11.6], [-4.0, 7.08, 11.57], [-4.0, 5.67, 13.58], [-5.99, 4.25, 13.58], [-2.0, 8.51, 15.58], [-4.0, 7.09, 15.58], [-4.0, 5.67, 17.58], [-5.99, 4.25, 17.58], [-2.0, 8.51, 19.58], [-4.0, 7.09, 19.58], [-4.0, 5.67, 21.58], [-5.99, 4.25, 21.58], [-2.0, 8.51, 23.57], [-4.0, 7.09, 23.57], [-3.99, 5.6, 25.46], [-5.99, 4.21, 25.59], [-2.05, 8.44, 27.55], [-4.01, 7.01, 27.38], [-4.14, 5.84, 29.5], [-6.43, 3.49, 29.9], [-10.0, 8.1, 8.02], [-0.01, 1.24, 7.36], [-0.0, 0.02, 9.51], [2.0, 4.26, 9.6], [-9.99, 8.5, 11.6], [-0.0, 1.4, 11.57], [0.0, 0.0, 13.58], [2.0, 4.25, 13.58], [2.0, 2.84, 15.58], [-0.0, 1.42, 15.58], [0.0, 0.0, 17.58], [2.0, 4.25, 17.58], [2.0, 2.84, 19.58], [-0.0, 1.42, 19.58], [0.0, 0.0, 21.58], [2.0, 4.25, 21.58], [2.0, 2.84, 23.57], [-0.0, 1.42, 23.57], [3.96, 5.68, 25.58], [1.98, 4.24, 25.57], [-9.95, 8.32, 27.39], [-0.12, 1.48, 27.58], [-0.58, 0.61, 29.83], [2.4, 3.72, 29.49], [-2.01, 2.43, 8.02], [-0.01, 6.91, 7.36], [-0.0, 5.69, 9.51], [-2.0, 4.26, 9.6], [-2.0, 2.83, 11.6], [-0.0, 7.08, 11.57], [-0.0, 5.67, 13.58], [-2.0, 4.25, 13.58], [-2.0, 2.84, 15.58], [-0.0, 7.09, 15.58], [-0.0, 5.67, 17.58], [-2.0, 4.25, 17.58], [-2.0, 2.84, 19.58], [-0.0, 7.09, 19.58], [-0.0, 5.67, 21.58], [-2.0, 4.25, 21.58], [-2.0, 2.84, 23.57], [-0.0, 7.09, 23.57], [0.03, 5.71, 25.57], [-1.96, 4.3, 25.57], [-1.97, 3.08, 27.68], [0.08, 7.24, 27.54], [0.34, 6.51, 29.83], [-1.88, 4.68, 29.81], [-8.1, 7.71, 43.04], [-5.83, 9.37, 43.04], [-11.16, 6.02, 42.99], [-8.26, 4.98, 42.99], [-9.5, 6.01, 41.97], [-7.81, 10.13, 41.98], [-6.62, 8.21, 41.1], [-8.29, 4.06, 41.1], [-8.07, 6.41, 39.86], [-6.38, 10.54, 39.88], [-5.02, 8.3, 39.85], [-7.88, 9.1, 39.84], [-8.31, 4.07, 38.56], [-6.59, 8.21, 38.56], [-7.81, 10.1, 37.81], [-9.53, 5.96, 37.81], [-8.07, 7.72, 36.52], [-5.75, 9.3, 36.52], [-11.1, 5.86, 36.52], [-8.24, 5.09, 36.52], [-9.51, 5.96, 35.22], [-7.83, 10.06, 35.27], [-6.62, 8.14, 34.43], [-8.27, 4.06, 34.4], [-8.05, 6.41, 33.0], [-6.37, 10.38, 33.2], [-5.02, 8.38, 33.12], [-7.93, 8.91, 33.08], [-8.09, 4.17, 31.76], [-6.56, 8.09, 31.83], [-7.88, 9.82, 31.13], [-9.9, 5.67, 31.26], [-2.11, 4.88, 43.04], [0.17, 6.53, 43.04], [-5.16, 3.18, 42.99], [-2.27, 2.14, 42.99], [-3.51, 3.17, 41.97], [-1.81, 7.29, 41.98], [-0.62, 5.38, 41.1], [-2.3, 1.22, 41.1], [-2.07, 3.57, 39.86], [-0.38, 7.7, 39.88], [0.97, 5.46, 39.85], [-1.88, 6.27, 39.84], [-2.32, 1.24, 38.56], [-0.6, 5.37, 38.56], [-1.82, 7.26, 37.81], [-3.53, 3.13, 37.81], [-2.08, 4.89, 36.52], [0.24, 6.46, 36.52], [-5.11, 3.03, 36.52], [-2.25, 2.26, 36.52], [-3.52, 3.12, 35.27], [-1.81, 7.24, 35.26], [-0.63, 5.31, 34.46], [-2.31, 1.21, 34.49], [-2.09, 3.59, 33.15], [-0.35, 7.62, 33.19], [0.96, 5.49, 33.24], [-1.9, 6.17, 33.18], [-2.33, 1.35, 31.92], [-0.57, 5.33, 31.9], [-1.95, 7.06, 31.19], [-3.74, 3.21, 30.85], [-7.1, 3.46, 43.04], [-4.83, 5.11, 43.04], [-6.16, 7.43, 42.99], [-3.26, 6.39, 42.99], [-4.51, 7.42, 41.97], [-6.81, 5.87, 41.98], [-5.62, 3.96, 41.1], [-3.3, 5.48, 41.1], [-3.07, 7.83, 39.86], [-5.38, 6.29, 39.88], [-4.03, 4.04, 39.85], [-6.88, 4.85, 39.84], [-3.32, 5.49, 38.56], [-5.6, 3.96, 38.56], [-6.82, 5.84, 37.81], [-4.53, 7.38, 37.81], [-7.07, 3.47, 36.52], [-4.75, 5.04, 36.52], [-6.11, 7.28, 36.52], [-3.24, 6.51, 36.52], [-4.52, 7.4, 35.26], [-6.85, 5.87, 35.23], [-5.64, 3.91, 34.56], [-3.3, 5.48, 34.5], [-3.09, 7.75, 33.22], [-5.34, 6.29, 33.18], [-4.0, 3.97, 33.42], [-6.81, 4.87, 33.22], [-3.38, 5.34, 31.93], [-5.47, 3.74, 32.14], [-6.1, 5.69, 31.17], [-4.35, 7.66, 31.2], [-1.11, 0.62, 43.04], [1.17, 2.28, 43.04], [-0.17, 4.6, 42.99], [-9.26, 9.23, 42.99], [1.49, 4.59, 41.97], [-0.81, 3.04, 41.98], [0.38, 1.12, 41.1], [-9.29, 8.31, 41.1], [2.92, 4.99, 39.86], [0.61, 3.45, 39.88], [-10.02, 6.88, 39.85], [-0.88, 2.01, 39.84], [-9.31, 8.32, 38.56], [0.4, 1.12, 38.56], [-0.82, 3.01, 37.81], [1.46, 4.54, 37.81], [-1.08, 0.63, 36.52], [1.24, 2.21, 36.52], [-0.11, 4.44, 36.52], [-9.24, 9.35, 36.52], [1.47, 4.53, 35.25], [-0.83, 3.0, 35.25], [0.37, 1.03, 34.49], [-9.29, 8.24, 34.43], [2.91, 4.87, 33.22], [0.62, 3.4, 33.18], [-10.05, 6.79, 33.19], [-0.89, 2.02, 33.28], [-9.46, 8.2, 31.79], [0.25, 0.97, 32.06], [-0.78, 2.96, 31.27], [1.58, 4.84, 31.31]], "relaxed_positions_A": [[-6.0, 8.1, 8.02], [-8.0, 6.91, 7.36], [-7.99, 5.69, 9.51], [-6.0, 9.93, 9.6], [-6.0, 8.5, 11.6], [-7.99, 7.08, 11.57], [-7.99, 5.67, 13.58], [-5.99, 9.92, 13.58], [-5.99, 8.51, 15.58], [-7.99, 7.09, 15.58], [-7.99, 5.67, 17.58], [-5.99, 9.92, 17.58], [-5.99, 8.51, 19.58], [-7.99, 7.09, 19.58], [-7.99, 5.67, 21.58], [-5.99, 9.92, 21.58], [-5.99, 8.51, 23.57], [-7.99, 7.09, 23.57], [-7.96, 5.6, 25.54], [-6.02, 9.96, 25.59], [-5.95, 8.45, 27.52], [-7.94, 7.04, 27.51], [-8.04, 7.03, 30.01], [-5.76, 9.34, 29.87], [-2.01, 8.1, 8.02], [-4.0, 6.91, 7.36], [-4.0, 5.69, 9.51], [-6.0, 4.26, 9.6], [-2.0, 8.5, 11.6], [-4.0, 7.08, 11.57], [-4.0, 5.67, 13.58], [-5.99, 4.25, 13.58], [-2.0, 8.51, 15.58], [-4.0, 7.09, 15.58], [-4.0, 5.67, 17.58], [-5.99, 4.25, 17.58], [-2.0, 8.51, 19.58], [-4.0, 7.09, 19.58], [-4.0, 5.67, 21.58], [-5.99, 4.25, 21.58], [-2.0, 8.51, 23.57], [-4.0, 7.09, 23.57], [-4.02, 5.58, 25.47], [-6.0, 4.16, 25.61], [-2.07, 8.37, 27.6], [-4.04, 6.93, 27.44], [-4.39, 5.76, 29.56], [-6.52, 3.43, 29.92], [-10.0, 8.1, 8.02], [-0.01, 1.24, 7.36], [0.0, 0.02, 9.51], [2.0, 4.26, 9.6], [-9.99, 8.5, 11.6], [-0.0, 1.4, 11.57], [0.0, 0.0, 13.58], [2.0, 4.25, 13.58], [2.0, 2.84, 15.58], [0.0, 1.42, 15.58], [0.0, 0.0, 17.58], [2.0, 4.25, 17.58], [2.0, 2.84, 19.58], [0.0, 1.42, 19.58], [0.0, 0.0, 21.58], [2.0, 4.25, 21.58], [2.0, 2.84, 23.57], [0.0, 1.42, 23.57], [3.95, 5.7, 25.61], [1.97, 4.28, 25.55], [-9.96, 8.36, 27.38], [-0.11, 1.5, 27.61], [-0.48, 0.6, 29.87], [2.47, 3.72, 29.51], [-2.01, 2.43, 8.02], [-0.01, 6.91, 7.36], [0.0, 5.69, 9.51], [-2.0, 4.26, 9.6], [-2.0, 2.83, 11.6], [-0.0, 7.08, 11.57], [0.0, 5.67, 13.58], [-2.0, 4.25, 13.58], [-2.0, 2.84, 15.58], [0.0, 7.09, 15.58], [0.0, 5.67, 17.58], [-2.0, 4.25, 17.58], [-2.0, 2.84, 19.58], [0.0, 7.09, 19.58], [0.0, 5.67, 21.58], [-2.0, 4.25, 21.58], [-2.0, 2.84, 23.57], [0.0, 7.09, 23.57], [0.02, 5.74, 25.6], [-1.96, 4.3, 25.55], [-2.0, 3.1, 27.66], [0.09, 7.21, 27.6], [0.39, 6.57, 29.92], [-1.97, 4.6, 29.82], [-8.09, 7.61, 43.08], [-5.81, 9.27, 43.09], [-11.14, 5.91, 43.03], [-8.24, 4.87, 43.04], [-9.49, 5.91, 42.01], [-7.79, 10.03, 42.02], [-6.6, 8.11, 41.14], [-8.28, 3.96, 41.15], [-8.05, 6.31, 39.91], [-6.36, 10.44, 39.92], [-5.01, 8.2, 39.89], [-7.86, 9.0, 39.88], [-8.3, 3.97, 38.6], [-6.58, 8.11, 38.6], [-7.8, 10.0, 37.86], [-9.51, 5.86, 37.85], [-8.05, 7.62, 36.56], [-5.74, 9.2, 36.56], [-11.08, 5.76, 36.57], [-8.22, 4.99, 36.56], [-9.5, 5.83, 35.25], [-7.84, 10.01, 35.3], [-6.59, 8.11, 34.49], [-8.23, 3.94, 34.5], [-8.0, 6.38, 33.12], [-6.35, 10.3, 33.21], [-5.02, 8.32, 33.18], [-7.91, 8.78, 33.08], [-8.14, 4.1, 31.84], [-6.52, 8.0, 31.86], [-7.81, 9.82, 31.18], [-9.78, 5.66, 31.27], [-2.09, 4.78, 43.08], [0.18, 6.43, 43.09], [-5.15, 3.08, 43.03], [-2.25, 2.04, 43.04], [-3.49, 3.07, 42.01], [-1.8, 7.19, 42.02], [-0.61, 5.28, 41.14], [-2.28, 1.12, 41.15], [-2.06, 3.47, 39.91], [-0.37, 7.6, 39.92], [0.99, 5.36, 39.89], [-1.87, 6.17, 39.88], [-2.3, 1.13, 38.6], [-0.58, 5.27, 38.6], [-1.8, 7.16, 37.86], [-3.52, 3.02, 37.85], [-2.06, 4.79, 36.56], [0.26, 6.36, 36.56], [-5.09, 2.93, 36.57], [-2.23, 2.16, 36.56], [-3.5, 2.99, 35.29], [-1.82, 7.17, 35.29], [-0.6, 5.25, 34.52], [-2.24, 1.08, 34.56], [-2.01, 3.5, 33.23], [-0.35, 7.49, 33.3], [0.98, 5.38, 33.29], [-1.89, 6.07, 33.22], [-2.26, 1.17, 32.02], [-0.57, 5.24, 31.92], [-1.87, 7.06, 31.22], [-3.51, 3.13, 31.25], [-7.09, 3.36, 43.08], [-4.81, 5.01, 43.09], [-6.15, 7.33, 43.03], [-3.25, 6.29, 43.04], [-4.49, 7.32, 42.01], [-6.79, 5.77, 42.02], [-5.6, 3.86, 41.14], [-3.28, 5.37, 41.15], [-3.06, 7.73, 39.91], [-5.36, 6.18, 39.92], [-4.01, 3.94, 39.89], [-6.86, 4.75, 39.88], [-3.3, 5.39, 38.6], [-5.58, 3.85, 38.6], [-6.8, 5.74, 37.86], [-4.52, 7.28, 37.85], [-7.05, 3.37, 36.56], [-4.74, 4.94, 36.56], [-6.09, 7.18, 36.57], [-3.23, 6.41, 36.56], [-4.51, 7.26, 35.3], [-6.84, 5.78, 35.25], [-5.59, 3.84, 34.55], [-3.28, 5.34, 34.52], [-3.08, 7.67, 33.27], [-5.32, 6.23, 33.24], [-3.96, 3.85, 33.32], [-6.81, 4.8, 33.27], [-3.37, 5.38, 31.94], [-5.51, 3.64, 32.11], [-6.28, 5.62, 31.24], [-4.33, 7.63, 31.24], [-1.09, 0.52, 43.08], [1.18, 2.18, 43.09], [-0.15, 4.5, 43.03], [-9.24, 9.13, 43.04], [1.5, 4.49, 42.01], [-0.8, 2.94, 42.02], [0.39, 1.02, 41.14], [-9.27, 8.21, 41.15], [2.94, 4.89, 39.91], [0.63, 3.35, 39.92], [-10.0, 6.78, 39.89], [-0.87, 1.91, 39.88], [-9.3, 8.22, 38.6], [0.41, 1.02, 38.6], [-0.81, 2.91, 37.86], [1.48, 4.44, 37.85], [-1.06, 0.53, 36.56], [1.26, 2.11, 36.56], [-0.1, 4.34, 36.57], [-9.22, 9.25, 36.56], [1.48, 4.4, 35.29], [-0.82, 2.93, 35.29], [0.41, 0.94, 34.53], [-9.25, 8.13, 34.48], [2.95, 4.75, 33.24], [0.65, 3.33, 33.22], [-10.0, 6.67, 33.25], [-0.85, 1.92, 33.35], [-9.44, 8.1, 31.84], [0.32, 0.92, 32.12], [-0.89, 2.92, 31.35], [1.56, 4.71, 31.34]], "largest_force_eV_per_A": 0.075}, "notes_on_the_results": {"warnings": ["The joined cell has rearranged, moving an atom of Ga in AlGaAs₂ by 1.4 Å, and another search could end elsewhere.", "The crystals have begun to react or mix, and the values include that. These atoms have lost at least half of their shortest bonds to their own crystal, and are bonded to the other: 1 As of AlGaAs₂ (from Ga to Cr)."]}, "run_times": ["structure search with the learned potential PET-MAD and D3 (224 atoms): 1,111 s on 16 vCPUs (AMD EPYC).", "r²SCAN+rVV10 potentials and edges of a bulk crystal in our DFT code (4 atoms): 7 s on 16 vCPUs (Intel Xeon).", "HSE06 band edges of a bulk crystal in our DFT code (4 atoms): 9 s on 16 vCPUs (AMD EPYC).", "r²SCAN+rVV10 relaxation of a slab in our DFT code, 7 runs (96 to 224 atoms): 55 to 2,144 s each on 16 vCPUs (Intel Xeon).", "r²SCAN+rVV10 single point of a slab in our DFT code, 3 runs (224 atoms): 489 to 595 s each on 60 vCPUs (AMD EPYC, Intel Xeon).", "r²SCAN+rVV10 single point of a slab in our DFT code, 4 runs (96 to 128 atoms): 236 to 323 s each on 16 vCPUs (Intel Xeon)."]}